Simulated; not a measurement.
{"formula": "Y2Au15In2", "space_group": "R-3m", "property": "orbital make-up of the electronic states", "method": {"name": "r²SCAN, with Löwdin's projections of the states", "program": "our DFT code", "known_error": "In our tests on 61 crystals, our DFT code and VASP agreed within 0.05 eV on a centre and 1 point on a share nine times in ten, but another choice of orbitals often changes a share by 10 to 60% of itself, and typically moves a centre by 0.1 eV, or by 0.3 for an early metal's d and 0.7 for a metal's p."}, "notes": ["Our DFT code projects the states on free atoms' orbitals, made orthogonal by Löwdin's method, and our own script averages over energy, so counts and shares are approximate.", "A shell's centre is the mean energy of the middle 80% of its filled states, over all its element's atoms, and its marks are the means around their 10% and 90% points. Its count includes its share of the bonds, so a formally empty shell has one too.", "Energies are from the Fermi level, and states are counted down to −12 eV, or −17 for Y 4d, In 5s and In 5p. A shell may have gaps between its marks, so its centre is a mean and needn't be a level. Weight in a distant band can pull a mark far out, and the centre too.", "Densities of states are of both spins, and are converged to about 5%, except beside narrow peaks and in dips. Those at the Fermi level are averaged over about 0.1 eV, so beside a steep edge they take in its tail.", "The rest of the states lies in shells that aren't named, such as most elements' outer s, or in no orbital, as between the atoms. Most metals' empty p shells aren't projected on, so their neighbours' counts and shares take in part of that weight.", "The d shell of Y is wide enough to take in part of the neighbours' states, so its weight in the filled states and at the Fermi level can be too high.", "These states are calculated without spin–orbit coupling, which would split Au 5d and In 5p."], "caution": "The crystal's structure or ground state is in some doubt; see the notes after the results.", "values": {"filled_shells": {"Y 4d": {"electrons_per_atom": 1.9, "centre_eV": -3.09, "lower_mark_eV": -6.4, "upper_mark_eV": -0.3}, "Au 5d": {"electrons_per_atom": 9.7, "centre_eV": -4.56, "lower_mark_eV": -6.4, "upper_mark_eV": -2.7}, "In 5s": {"electrons_per_atom": 1.4, "centre_eV": -5.44, "lower_mark_eV": -8.9, "upper_mark_eV": -1.2}, "In 5p": {"electrons_per_atom": 2.3, "centre_eV": -3.78, "lower_mark_eV": -7.5, "upper_mark_eV": -0.4}}, "states_at_the_fermi_level_per_eV_per_atom": 0.34, "mean_states_per_eV_per_atom_in_ranges_from_the_fermi_level": {"−1.5 to 0 eV": 0.34, "−0.3 to 0 eV": 0.32, "0 to 0.3 eV": 0.38, "0 to 1.5 eV": 0.39}, "shares_at_the_fermi_level_percent": {"Y 4d": 23, "Au 5d": 19, "In 5p": 16, "In 5s": 2, "the rest": 39}, "states_at_the_fermi_level_per_eV_per_atom_of_its_element": {"Y 4d": 0.74, "Au 5d": 0.081, "In 5s": 0.078, "In 5p": 0.52}}, "structure": {"cell": {"a": 9.363, "c": 14.981}, "sites": [["Y", "6c", 0, 0, 0.3428], ["Au", "9d", 0.5, 0, 0.5], ["Au", "18f", 0.2987, 0, 0], ["Au", "18h", 0.1796, 0.8204, 0.2011], ["In", "6c", 0, 0, 0.103]], "relaxed_in": "r²SCAN", "starting_structure": "a guess, made by putting other elements into a known structure and scaling its cell"}, "ground_state": {"method": "r²SCAN", "program": "our DFT code", "energy_above_hull_meV_per_atom": 99, "magnetic_order": "none"}, "notes_on_the_results": {"notes": ["Within 1.5 eV of the Fermi level the density of states, per eV and atom and averaged over about 0.1 eV, is highest (0.48) at +0.80 eV. Within 1.5 eV of the Fermi level it is lowest (0.26) at −0.95 eV.", "The remaining notes are on the crystal's structure and ground state.", "The crystal's relaxation moved far from the starting structure."]}, "run_times": {"this_property": ["Our DFT code, r²SCAN single point with density of states (19 atoms, 5×5×5 k-mesh, 9×9×9 k-mesh for the density of states): 47 s on 16 vCPUs (Intel Xeon)."]}}